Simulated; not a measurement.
{"series": "Adsorption of the hydrides of C, N, O and F on β-Si₃N₄(0001) with 6.0 F and 6.0 NH per nm², beyond DFT", "what_changes": "the element", "about": "These values are gathered from the members' own records, and the series may have further members that aren't given here. A pair of members is compared in the methods that have both. The methods disagree on it if two put it in opposite orders, each by more than any stated margin, and it's otherwise too close to tell if one is within that margin. Signs are counted likewise. A percentage is null where the mean size is within the margin. Agreement between methods doesn't show that they're right.", "quantities": [{"quantity": "adsorption energy, in eV", "methods_and_checks": ["Plane-wave PAW DFT, with one adsorbate in a periodic slab's cell. A learned potential proposed the poses, r²SCAN+rVV10 relaxed the best, and the other functionals took its lowest structure, which they relaxed again on metals and left as it was elsewhere, so another form may be lower in them. Each value is for the lowest structure found in which the adsorbate stays whole, counted from the clean slab and the free adsorbate, and is negative for binding. A member that reacted in every start, or in effect in its lowest structure, is missing. Reactions weren't searched for and no barrier was calculated, so a member with no remark on a lower product may be only metastable too. Members can also differ in their cell, as each one's coverage shows, and unlike surfaces in their slab's thickness and in how fully they're ended. The methods beyond DFT are single points on r²SCAN+rVV10's structures. The RPA takes the whole slab and PBEsol's orbitals, and rSE adds renormalised single excitations. A CCSD(T)-corrected value is RPA+rSE's on the slab, or failing that r²SCAN+rVV10's, plus CCSD(T)'s difference from it on a capped cluster."], "members": [{"member": "NH3", "note": "0.7 per nm²; no bond to the surface; in r²SCAN+rVV10 its class is unchecked against measurements; in CCSD(T) its class is unchecked against measurements", "CCSD(T)-corrected": -0.39, "RPA+rSE": -0.41, "RPA": -0.34, "r²SCAN+rVV10": -0.44, "rev-vdW-DF2": -0.39, "RPBE-D3": -0.41, "HSE06-D3": -0.42, "ωB97M-V": -0.44}, {"member": "H2O", "note": "0.7 per nm²; hydrogen-bonded; in r²SCAN+rVV10 its class is unchecked against measurements; in CCSD(T) its class is unchecked against measurements", "CCSD(T)-corrected": -0.39, "RPA+rSE": -0.41, "RPA": -0.33, "r²SCAN+rVV10": -0.44, "rev-vdW-DF2": -0.38, "RPBE-D3": -0.38, "HSE06-D3": -0.39, "ωB97M-V": -0.42}, {"member": "HF", "note": "0.7 per nm²; hydrogen-bonded; in r²SCAN+rVV10 its class is unchecked against measurements; in CCSD(T) its class is unchecked against measurements", "CCSD(T)-corrected": -0.3, "RPA+rSE": -0.34, "RPA": -0.23, "r²SCAN+rVV10": -0.39, "rev-vdW-DF2": -0.31, "RPBE-D3": -0.28, "HSE06-D3": -0.31, "ωB97M-V": -0.33}], "agreement": {"margin": 0.05, "all methods": {"on_each_member's_sign": {"agree": 3, "disagree": 0}, "on_each_pair's_order": {"agree": 0, "disagree": 0, "too_close_to_tell": 3}}, "RPA+rSE against CCSD(T)-corrected": {"on_each_member's_sign": {"agree": 3, "disagree": 0}, "on_each_pair's_order": {"agree": 2, "disagree": 0, "too_close_to_tell": 1}, "mean_difference": -0.0267, "mean_absolute_difference_as_percent_of_the_mean_size": 7.4, "mean_absolute_difference_in_changes_between_members_as_percent_of_their_mean_size": 22.2}, "RPA against CCSD(T)-corrected": {"on_each_member's_sign": {"agree": 3, "disagree": 0}, "on_each_pair's_order": {"agree": 2, "disagree": 0, "too_close_to_tell": 1}, "mean_difference": 0.06, "mean_absolute_difference_as_percent_of_the_mean_size": 16.7, "mean_absolute_difference_in_changes_between_members_as_percent_of_their_mean_size": 22.2}, "r²SCAN+rVV10 against CCSD(T)-corrected": {"on_each_member's_sign": {"agree": 3, "disagree": 0}, "on_each_pair's_order": {"agree": 0, "disagree": 0, "too_close_to_tell": 3}, "mean_difference": -0.0633, "mean_absolute_difference_as_percent_of_the_mean_size": 17.6, "mean_absolute_difference_in_changes_between_members_as_percent_of_their_mean_size": 44.4}, "rev-vdW-DF2 against CCSD(T)-corrected": {"on_each_member's_sign": {"agree": 3, "disagree": 0}, "on_each_pair's_order": {"agree": 2, "disagree": 0, "too_close_to_tell": 1}, "mean_difference": 0.0, "mean_absolute_difference_as_percent_of_the_mean_size": 1.9, "mean_absolute_difference_in_changes_between_members_as_percent_of_their_mean_size": 22.2}, "RPBE-D3 against CCSD(T)-corrected": {"on_each_member's_sign": {"agree": 3, "disagree": 0}, "on_each_pair's_order": {"agree": 2, "disagree": 0, "too_close_to_tell": 1}, "mean_difference": 0.00333, "mean_absolute_difference_as_percent_of_the_mean_size": 4.6, "mean_absolute_difference_in_changes_between_members_as_percent_of_their_mean_size": 44.4}, "HSE06-D3 against CCSD(T)-corrected": {"on_each_member's_sign": {"agree": 3, "disagree": 0}, "on_each_pair's_order": {"agree": 2, "disagree": 0, "too_close_to_tell": 1}, "mean_difference": -0.0133, "mean_absolute_difference_as_percent_of_the_mean_size": 3.7, "mean_absolute_difference_in_changes_between_members_as_percent_of_their_mean_size": 33.3}, "ωB97M-V against CCSD(T)-corrected": {"on_each_member's_sign": {"agree": 3, "disagree": 0}, "on_each_pair's_order": {"agree": 2, "disagree": 0, "too_close_to_tell": 1}, "mean_difference": -0.0367, "mean_absolute_difference_as_percent_of_the_mean_size": 10.2, "mean_absolute_difference_in_changes_between_members_as_percent_of_their_mean_size": 22.2}}}]}